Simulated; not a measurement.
{"material": "amorphous Al₇₂Si₂₃Y₅ oxide", "family": "silicate, aluminate and oxynitride glasses", "design": {"Al": 72, "Mg": 0, "Sr": 0, "La": 0, "Y": 5, "Sc": 0, "Ta": 0, "Ti": 0, "nitrogen": 0}, "nominal_atomic_percent": {"Al": 27.53, "Si": 8.79, "Y": 1.91, "O": 61.76}, "method": "One small cell of this glass, which a learned potential quenched from the melt. r²SCAN in the DFT code relaxed the atoms without spin, in a cell whose volume the potential had set, and HSE06 was run on the result. A gap lies between a cell's highest filled and lowest empty levels at Γ, so tail and defect states count. The formation energy is from the elements' crystals and O₂ and N₂ molecules, with no correction. The quench is many orders of magnitude faster than any real melt's, and the glass has no hydrogen or pores, so a deposited film may be denser or lighter. This composition may crystallise or unmix when it is really melted.", "check_against_measurements": "None of these values has been checked against measurements.", "atoms_in_the_cell": {"Al": 22, "O": 50, "Si": 7, "Y": 2}, "shows_crystalline_order": false, "formation_energy_ev_per_atom": -3.119, "r2scan_gap_ev": 4.496, "hse06_gap_ev": 5.58, "relaxation": {"converged": true, "steps": 6, "energy_change_ev": -0.068, "largest_force_left_ev_per_angstrom": 0.052}, "structure_from_the_learned_potential": {"cubic_cell_side_angstrom": 9.995, "positions_angstrom": {"Al": [[4.848, 0.524, 1.908], [9.412, 6.381, 8.655], [2.986, 2.367, 0.137], [7.721, 5.892, 6.555], [4.423, 5.452, 0.073], [9.257, 1.508, 3.712], [3.415, 7.702, 1.883], [4.515, 9.76, 8.982], [6.334, 7.019, 8.823], [7.69, 9.181, 9.013], [2.093, 4.105, 5.607], [1.55, 5.727, 3.343], [2.538, 7.747, 8.94], [3.893, 3.695, 7.825], [7.422, 4.244, 3.772], [7.538, 4.435, 9.495], [2.488, 1.874, 3.58], [8.662, 8.29, 3.322], [1.111, 8.952, 3.684], [0.699, 2.965, 1.715], [5.924, 2.142, 3.782], [4.483, 5.186, 3.308]], "O": [[0.848, 5.466, 4.969], [8.012, 0.295, 0.249], [4.949, 6.654, 4.156], [1.973, 7.502, 6.135], [3.4, 4.835, 6.599], [2.006, 7.457, 2.961], [9.319, 0.84, 5.344], [7.729, 2.513, 3.957], [5.912, 8.701, 9.268], [2.894, 4.74, 3.843], [0.244, 1.339, 7.771], [3.798, 3.896, 9.638], [4.163, 0.953, 0.32], [2.265, 0.126, 4.116], [9.081, 5.263, 0.107], [5.569, 3.42, 7.538], [2.744, 2.481, 5.263], [8.056, 7.469, 9.131], [2.818, 2.178, 8.12], [4.793, 8.861, 5.272], [9.934, 7.887, 4.586], [0.738, 2.485, 3.515], [7.023, 8.417, 3.758], [9.089, 2.128, 1.753], [7.747, 5.367, 4.972], [4.065, 6.008, 1.713], [5.271, 0.834, 7.762], [2.428, 2.426, 1.808], [6.159, 5.55, 9.816], [7.21, 2.858, 0.061], [3.944, 6.56, 8.786], [4.727, 8.778, 2.549], [1.029, 3.797, 7.085], [6.477, 1.262, 2.078], [8.309, 9.572, 7.463], [6.257, 6.755, 7.084], [4.314, 1.464, 3.272], [7.899, 4.829, 2.241], [5.621, 1.706, 5.482], [0.603, 4.859, 2.108], [7.732, 2.047, 7.148], [3.084, 8.505, 0.425], [9.178, 7.133, 2.133], [9.626, 9.76, 3.011], [9.352, 6.743, 6.817], [1.137, 2.84, 9.786], [8.14, 4.986, 7.967], [5.655, 3.925, 3.488], [3.345, 8.999, 7.86], [1.016, 6.981, 8.953]], "Si": [[8.911, 0.931, 6.872], [1.152, 2.604, 8.134], [9.15, 5.616, 1.676], [6.133, 2.008, 7.005], [7.713, 1.666, 0.993], [0.549, 6.902, 5.759], [5.466, 8.208, 3.978]], "Y": [[3.577, 0.545, 6.025], [4.106, 6.946, 6.456]]}}, "structure_relaxed_by_dft": {"cubic_cell_side_angstrom": 9.995, "positions_angstrom": {"Al": [[4.854, 0.525, 1.895], [9.421, 6.364, 8.666], [2.989, 2.373, 0.118], [7.709, 5.875, 6.569], [4.409, 5.47, 0.064], [9.261, 1.512, 3.716], [3.392, 7.708, 1.903], [4.559, 9.795, 8.942], [6.326, 7.029, 8.824], [7.727, 9.171, 8.985], [2.077, 4.108, 5.628], [1.55, 5.725, 3.342], [2.514, 7.782, 8.962], [3.903, 3.686, 7.813], [7.423, 4.243, 3.793], [7.523, 4.435, 9.508], [2.485, 1.879, 3.58], [8.66, 8.277, 3.333], [1.1, 8.956, 3.712], [0.701, 2.948, 1.712], [5.93, 2.142, 3.76], [4.479, 5.183, 3.303]], "O": [[0.848, 5.472, 4.969], [8.037, 0.305, 0.206], [4.961, 6.649, 4.146], [1.957, 7.5, 6.173], [3.394, 4.841, 6.605], [2.007, 7.456, 3.001], [9.393, 0.857, 5.347], [7.726, 2.51, 3.983], [5.931, 8.721, 9.251], [2.893, 4.736, 3.846], [0.222, 1.341, 7.804], [3.808, 3.907, 9.622], [4.178, 0.948, 0.304], [2.266, 0.133, 4.102], [9.08, 5.246, 0.116], [5.572, 3.42, 7.501], [2.731, 2.482, 5.268], [8.058, 7.456, 9.132], [2.812, 2.184, 8.124], [4.775, 8.85, 5.266], [9.924, 7.898, 4.614], [0.744, 2.483, 3.498], [7.015, 8.43, 3.757], [9.086, 2.115, 1.756], [7.721, 5.393, 4.97], [4.034, 6.011, 1.711], [5.288, 0.844, 7.723], [2.439, 2.426, 1.797], [6.15, 5.564, 9.83], [7.202, 2.85, 0.052], [3.956, 6.609, 8.798], [4.719, 8.778, 2.544], [1.017, 3.795, 7.094], [6.493, 1.245, 2.075], [8.328, 9.555, 7.428], [6.243, 6.733, 7.095], [4.316, 1.464, 3.258], [7.922, 4.785, 2.254], [5.608, 1.709, 5.456], [0.615, 4.848, 2.101], [7.742, 2.041, 7.098], [3.015, 8.513, 0.469], [9.189, 7.103, 2.164], [9.619, 9.746, 3.009], [9.346, 6.72, 6.836], [1.138, 2.85, 9.789], [8.14, 4.967, 7.979], [5.659, 3.927, 3.474], [3.337, 9.037, 7.887], [1.015, 6.974, 8.987]], "Si": [[8.926, 0.929, 6.858], [1.141, 2.606, 8.142], [9.155, 5.591, 1.687], [6.146, 2.015, 6.967], [7.726, 1.654, 0.975], [0.54, 6.901, 5.775], [5.46, 8.201, 3.97]], "Y": [[3.594, 0.559, 6.01], [4.093, 6.957, 6.47]]}}, "run_times": ["a learned potential's quench at 7 K/ps in LAMMPS, 4 melts to a run, 4 runs (400 to 403 atoms): 2,579 to 3,887 s each on 4 vCPUs (AMD EPYC).", "a learned potential's quench of 6 small cells in LAMMPS (81 atoms): 257 s on 4 vCPUs (AMD EPYC).", "r²SCAN relaxation, 6 runs (81 atoms): 14 to 72 s each on 16 vCPUs (Intel Xeon).", "r²SCAN single point, 6 runs (81 atoms): 7 to 16 s each on 16 vCPUs (Intel Xeon).", "HSE06 single point, 6 runs (81 atoms): 18 to 46 s each on 16 vCPUs (Intel Xeon)."]}